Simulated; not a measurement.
{"title": "Diffusion of Cu through W₂C, as an interstitial", "series": ["Cu in conducting carbides, between the sites", "Guests in W₂C, between the sites"], "method": "Plane-wave PAW DFT in our DFT code, in a neutral periodic cell of the ideal crystal, of fixed size, at 0 K, with no zero-point energy or spin–orbit coupling. The learned potential PET-OMat-S 1.0 proposed starting structures, and gives none of the values. r²SCAN relaxed them with quicker settings: a 2×2×2 k-mesh, a smearing of 0.2 eV, coarser grids, larger cores for a host's late metals, and plane waves that fade out around 390 eV. r²SCAN's energies are single points at those structures, on a 6×6×6 mesh (interpolated from a coarser one) with that cutoff at 450 eV and a search for lower electronic and magnetic states, and are extrapolated from a smearing of 0.1 eV to none. PBEsol, RPBE and optB86b-vdW gave single points on the coarse mesh, with spin only where r²SCAN has moments and with those structures stretched to each one's own lattice, and take r²SCAN's correction for the mesh. HSE06 did likewise at r²SCAN's lattice, for r²SCAN's lowest form and highest saddle alone, though a hybrid on so coarse a mesh is unreliable in a conductor.", "search": "The potential found 23 forms and tried 95 paths between them. r²SCAN then made 22 relaxations, screened the saddles that could matter by single points, and made 5 climbing-image elastic bands, from bent starts. No saddle's vibrations were calculated. The search lets the guest push out a host atom that stays near, but adds no other defect to the ideal crystal. This is diffusion through the perfect lattice, while in a real film grain boundaries are often much faster.", "definitions": "The migration barrier is the highest saddle of the lowest path found on which the guest can travel without end, over the defect's lowest form. The highest saddle over the guest's own element is the solution energy plus the barrier. The guest comes from face-centred cubic Cu. The host's formation energy takes its carbon from diamond. A relaxation volume is by how much the defect would swell the crystal at a fixed shape (which the bulk modulus also assumes), and directions are on the conventional cell's three axes.", "known_errors": "Interstitials' barriers in compounds haven't been checked against measurements. In tests, a final mesh 1.6 times as dense moved 9 barriers by 0.01 eV on average (0.4% of their size, and 0.03 eV at most), and 21 vacancies' formation energies by 0.03 eV on average (1.4% of their size, and 0.13 eV at most). Cells of twice the size moved 14 barriers by 0.09 eV on average (3.0% of their size, and 0.39 eV at most), and 12 vacancies' formation energies by 0.07 eV on average (2.3% of their size, and 0.29 eV at most). VASP in our DFT code's place moved 7 barriers by 0.01 eV on average (0.3% of their size, and 0.02 eV at most), and 4 vacancies' formation energies by 0.01 eV on average (0.3% of their size, and 0.02 eV at most). The search can miss a lower path or form. Of 53 routes that a test searched again, twice as hard and with other potentials, 4 ended with a saddle or a resting form over 0.1 eV lower, and 2 with one that much higher, by up to 23% of the barrier. ", "host": {"name": "W₂C", "structure": "ε-Fe₂N type, a hexagonal metal with half its octahedral holes filled", "space_group": "P-31m (162)", "r²SCAN lattice constants, Å": [5.226, 5.226, 4.745], "r²SCAN bulk modulus, GPa": 352, "supercell": "108 sites, at least 11.48 Å from their images", "formation energy, eV per atom": {"r²SCAN": -0.03, "PBEsol": -0.08, "RPBE": -0.05, "optB86b-vdW": -0.07}, "r²SCAN mean Bader charges, e": {"W": 0.89, "C": -1.78}, "r²SCAN chemical potentials, in eV from the pure elements'": {"W-rich": {"W": 0.0, "C": -0.08}, "C-rich": {"W": -0.04, "C": 0.0}}}, "values": {"migration barrier, eV": {"r²SCAN": 1.87, "PBEsol": 1.94, "RPBE": 1.78, "optB86b-vdW": 1.86, "HSE06": 1.75}, "solution energy, eV": {"r²SCAN": 3.37, "PBEsol": 3.28, "RPBE": 3.46, "optB86b-vdW": 3.18}, "highest saddle over the guest's own element, eV": {"r²SCAN": 5.24, "PBEsol": 5.22, "RPBE": 5.24, "optB86b-vdW": 5.04}, "directions": "That barrier is for travel within the (0 0 1) plane or any equivalent.", "migration barrier in all three dimensions (an upper bound), eV": {"r²SCAN": 2.95, "PBEsol": 3.13, "RPBE": 2.92, "optB86b-vdW": 3.1}, "agreement": "r²SCAN, PBEsol, RPBE and optB86b-vdW put the migration barrier from 1.78 to 1.94 eV, a spread of 9% of r²SCAN's value."}, "rates": {"about": "Each is log₁₀ of a rate in s⁻¹, as ν exp(−E/kT) with that functional's energy. ν is 3.2 THz, the frequency in a sine-shaped well of the limiting hop's r²SCAN height, length and mass. That leaves out the entropy and the number of equivalent hops, which can add two or more decades, and an error of 0.1 eV is 0.75 decades at 400 °C.", "one interstitial's passages over the highest saddle": {"100 °C": {"r²SCAN": -12.7, "PBEsol": -13.7, "RPBE": -11.5, "optB86b-vdW": -12.6}, "400 °C": {"r²SCAN": -1.5, "PBEsol": -2.0, "RPBE": -0.8, "optB86b-vdW": -1.4}, "800 °C": {"r²SCAN": 3.7, "PBEsol": 3.4, "RPBE": 4.1, "optB86b-vdW": 3.8}}}, "the lowest form, in r²SCAN": {"form": "The guest lies off the sites, 2.11 Å from the nearest.", "guest's nearest atoms' distances, Å": {"C": [2.22, 2.23], "W": [2.42, 2.42, 2.42, 2.42, 2.42, 2.42]}, "guest's Bader charge, e": -0.28, "guest's Bader volume, Å³": 10.6, "guest's moment, μB": 0.0, "relaxation volume, Å³": 10.0, "atoms around the guest (x y z from it, Å)": "C 0.00 0.00 2.22; C 0.00 0.00 -2.23; W -1.00 -1.74 -1.35; W 2.01 0.00 -1.35; W -1.00 1.74 -1.35; W 1.00 -1.74 1.35; W -2.01 0.00 1.35; W 1.00 1.74 1.35; C 0.00 -3.01 0.00; C -2.61 -1.51 0.00; C 2.61 -1.51 0.00; C -2.61 1.51 0.00; C 2.61 1.51 0.00; C 0.00 3.02 0.00"}, "the highest saddle, in r²SCAN": {"on a hop in which": "the guest moves 3.02 Å", "guest's nearest atoms' distances, Å": {"W": [2.22, 2.22, 2.58, 2.58, 2.58, 2.58], "C": [2.65, 2.66]}, "guest's Bader charge, e": -0.39, "guest's Bader volume, Å³": 11.3, "guest's moment, μB": 0.0, "relaxation volume, Å³": 13.2, "atoms around the guest (x y z from it, Å)": "W -1.40 0.00 1.72; W 1.39 0.00 -1.73; W 1.73 -1.49 1.21; W 1.73 1.49 1.21; W -1.73 -1.48 -1.22; W -1.73 1.48 -1.22; C 2.65 0.00 0.00; C -2.66 0.00 -0.01; C -0.06 -1.51 2.46; C -0.06 1.51 2.46; C 0.06 1.51 -2.46; C 0.06 -1.51 -2.46; W 0.85 -2.99 -1.21; W 0.85 2.99 -1.21; W -0.86 2.99 1.21; W -0.86 -2.99 1.21"}, "path": {"about": "Energies here are r²SCAN's with the quicker settings, over form A, which is the lowest with the final ones. These hops can be repeated without end, and each round advances the guest by 2.61 Å along [0 1 0] on average.", "forms": {"A": {"energy, eV": 0.0, "form": "The guest lies off the sites, 2.11 Å from the nearest."}, "B": {"energy, eV": 0.73, "form": "The guest lies off the sites, 2.1 Å from the nearest."}}, "hops": [{"from": "B", "to": "B", "in which": "the guest moves 3.02 Å", "top, eV": 1.93}]}, "run_times": ["r²SCAN relaxation of the perfect supercell, in our DFT code (108 atoms): 67 s on 16 vCPUs (AMD EPYC).", "r²SCAN single points at the full cutoff, on the fine mesh with a search for lower electronic states, and on the coarse mesh, in our DFT code, 4 runs (108 to 109 atoms): 324 to 591 s each on 32 vCPUs (AMD EPYC, Intel Xeon).", "single points in PBEsol, RPBE, optB86b-vdW, in our DFT code, 2 runs (108 to 109 atoms): 104 to 702 s each on 8 vCPUs (AMD EPYC).", "relaxations of a reference crystal or molecule in each functional, in our DFT code, 8 runs (1 to 9 atoms): 5 to 50 s each on 8 vCPUs (AMD EPYC).", "a search for forms and paths with the learned potential PET-OMat-S 1.0, which only proposes structures (109 atoms): 1,822 s on 8 vCPUs (AMD EPYC).", "a stretch of the search for the lowest path, which is many r²SCAN relaxations and elastic bands, in our DFT code, 2 runs (109 atoms): 1,828 to 2,904 s each on 16 vCPUs (AMD EPYC).", "single points in HSE06, in our DFT code (109 atoms): 48 s on one H200."]}